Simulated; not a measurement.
{"formula": "Ba3Sc4O9", "space_group": "R-3", "property": "phonon spectrum", "method": {"name": "harmonic phonons by finite displacements in r²SCAN", "program": "The DFT code for the forces and phonopy 4.13 for the interpolation, with our own scripts for the force constants and sums", "known_error": "In our tests of r²SCAN on insulators without moments, the highest optical frequency at Γ, without any longitudinal shift, was typically 1.3% from the measured one (91 crystals) and the entropy at 298 K 1.2% (62), with nine in ten within about 6 and 4%, but one soft polar mode was 30% too low."}, "notes": ["The force constants are from frozen waves at 4 distinct wavevectors, on a superlattice that is at least 11 Å across.", "The LO–TO splitting is from Born charges and ε∞ found by perturbation theory with r²SCAN.", "The sums over the modes are given whether or not the crystal survives to each temperature, and leave out anharmonicity and thermal expansion.", "An instability between the calculated wavevectors could be missed, as could a weak one to a uniform strain.", "The Debye temperature is that of a Debye spectrum with the same mean frequency, and can lie far from the usual one, which rests on the sound waves.", "The dispersion's lines are in the reciprocal axes of the conventional cell, and run from Γ up to the wave that doubles the primitive cell. A point with * is interpolated, which is least sure for the lowest branches, and can make a real mode imaginary. At ζ = 0 the longitudinal modes have their shift for that direction.", "Wavevectors q are in the reciprocal axes of the conventional cell.", "The remaining notes are on the crystal's structure and ground state.", "The gap in r²SCAN is typically 20 to 30% too narrow, by our tests."], "caution": "Some of these results are doubtful; see the notes after them.", "structure": {"cell": {"a": 5.791, "c": 23.806}, "sites": [["Ba", "3a", 0, 0, 0], ["Ba", "6c", 0, 0, 0.4213], ["Sc", "6c", 0, 0, 0.1577], ["Sc", "6c", 0, 0, 0.2821], ["O", "9e", 0.5, 0, 0], ["O", "18f", 0.011, 0.4824, 0.4438]], "relaxed_in": "r²SCAN", "starting_structure": "a guess, made by putting other elements into another crystal's structure, and relaxing or resizing it with learned potentials"}, "values": {"has_imaginary_modes": null, "highest_frequency_cm-1": 725, "optical_frequencies_at_gamma_cm-1": [61, 82, 92, 92, 98, 98, 111, 122, 122, 138, 149, 160, 160, 174, 174, 177, 218, 218, 238, 288, 295, 295, 301, 301, 327, 327, 349, 359, 360, 360, 368, 368, 381, 381, 453, 453, 462, 492, 495, 495, 502, 502, 595, 651, 725], "frequencies_at_zone_boundary_cm-1": {"q = (0, 0, 3/2)": [20, 44, 44, 69, 76, 76, 109, 109, 116, 125, 130, 130, 142, 142, 148, 160, 184, 193, 193, 227, 227, 227, 271, 273, 273, 315, 315, 333, 333, 358, 358, 361, 361, 378, 378, 416, 446, 453, 453, 481, 491, 491, 505, 505, 523, 649, 699, 711], "q = (1/2, 0, 1/2)": [46, 79, 84, 85, 86, 94, 100, 101, 126, 135, 137, 167, 172, 174, 190, 210, 220, 231, 233, 247, 253, 253, 261, 281, 292, 295, 301, 314, 317, 338, 341, 352, 364, 366, 396, 421, 431, 449, 463, 468, 487, 502, 506, 516, 589, 613, 683, 687], "q = (0, 1/2, 1)": [46, 82, 82, 84, 85, 93, 100, 108, 121, 126, 148, 157, 160, 187, 194, 216, 228, 237, 242, 246, 253, 258, 264, 276, 281, 289, 294, 311, 314, 316, 348, 362, 364, 377, 404, 410, 421, 443, 451, 476, 494, 502, 506, 526, 602, 613, 655, 695]}, "dispersion_cm-1": {"(ζ, 0, 0)": {"ζ = 0": [0, 0, 0, 61, 82, 92, 92, 98, 106, 111, 122, 132, 138, 149, 160, 174, 174, 177, 180, 218, 220, 238, 288, 295, 301, 301, 304, 327, 349, 359, 359, 360, 360, 368, 381, 381, 402, 453, 462, 487, 492, 495, 502, 502, 595, 645, 651, 725], "ζ = 3/4*": [49, 60, 76, 82, 87, 98, 103, 106, 115, 123, 134, 155, 157, 172, 175, 188, 195, 198, 202, 227, 236, 245, 270, 284, 295, 305, 316, 319, 328, 333, 342, 363, 368, 378, 388, 406, 425, 451, 456, 478, 490, 503, 507, 510, 567, 632, 679, 703], "ζ = 3/2": [46, 82, 82, 84, 85, 93, 100, 108, 121, 126, 148, 157, 160, 187, 194, 216, 228, 237, 242, 246, 253, 258, 264, 276, 281, 289, 294, 311, 314, 316, 348, 362, 364, 377, 404, 410, 421, 443, 451, 476, 494, 502, 506, 526, 602, 613, 655, 695]}, "(ζ, ζ, 0)": {"ζ = 0": [0, 0, 0, 61, 82, 92, 92, 98, 106, 111, 122, 132, 138, 149, 160, 174, 174, 177, 180, 218, 220, 238, 288, 295, 301, 301, 304, 327, 349, 359, 359, 360, 360, 368, 381, 381, 402, 453, 462, 487, 492, 495, 502, 502, 595, 645, 651, 725], "ζ = 1/3*": [48, 80, 80, 85, 89, 95, 102, 114, 122, 157, 159, 171, 175, 196, 198, 209, 212, 219, 229, 234, 249, 261, 274, 281, 286, 295, 298, 325, 329, 334, 342, 346, 362, 379, 387, 403, 423, 449, 460, 471, 488, 503, 515, 521, 603, 604, 677, 678], "ζ = 1/2": [46, 82, 82, 84, 85, 93, 100, 108, 121, 126, 148, 157, 160, 187, 194, 216, 228, 237, 242, 246, 253, 258, 264, 276, 281, 289, 294, 311, 314, 316, 348, 362, 364, 377, 404, 410, 421, 443, 451, 476, 494, 502, 506, 526, 602, 613, 655, 695]}, "(0, 0, ζ)": {"ζ = 0": [0, 0, 0, 77, 82, 92, 92, 98, 98, 111, 122, 122, 138, 158, 160, 160, 174, 174, 178, 218, 218, 238, 295, 295, 301, 301, 327, 327, 336, 359, 360, 360, 368, 368, 381, 381, 453, 453, 462, 487, 495, 495, 502, 502, 520, 651, 679, 725], "ζ = 3/4*": [29, 29, 50, 63, 83, 83, 89, 106, 106, 124, 124, 129, 132, 155, 155, 163, 178, 180, 180, 222, 222, 236, 284, 284, 296, 308, 308, 332, 332, 356, 356, 368, 368, 379, 379, 393, 453, 453, 455, 484, 492, 492, 504, 504, 521, 650, 687, 720], "ζ = 3/2": [20, 44, 44, 69, 76, 76, 109, 109, 116, 125, 130, 130, 142, 142, 148, 160, 184, 193, 193, 227, 227, 227, 271, 273, 273, 315, 315, 333, 333, 358, 358, 361, 361, 378, 378, 416, 446, 453, 453, 481, 491, 491, 505, 505, 523, 649, 699, 711]}}, "density_of_states": {"bin_width_cm-1": 40, "percent_of_modes": [0, 5, 12, 8, 8, 8, 7, 10, 8, 7, 4, 6, 8, 1, 2, 2, 2, 2, 0]}, "mean_frequency_cm-1": 299, "mean_frequency_by_element_cm-1": {"Ba": 102, "Sc": 297, "O": 366}, "debye_temperature_of_the_mean_frequency_K": 574, "widest_gap_cm-1": 0, "zero_point_energy_meV_per_atom": 55.6, "vibrational_free_energy_meV_per_atom": {"50 K": 55, "100 K": 53, "200 K": 42, "298 K": 22, "600 K": -77, "1000 K": -265}, "vibrational_entropy_J_per_K_mol_atoms": {"50 K": 1.9, "100 K": 6.4, "200 K": 15.6, "298 K": 23.1, "600 K": 38.7, "1000 K": 51.0}, "isochoric_heat_capacity_J_per_K_mol_atoms": {"50 K": 3.9, "100 K": 9.5, "200 K": 17.0, "298 K": 20.5, "600 K": 23.6, "1000 K": 24.4}, "isochoric_specific_heat_at_298_K_J_per_g_K": 0.445, "mean_on_site_force_constant_N_per_m": {"Ba": 108, "Sc": 267, "O": 151}, "rms_displacement_along_one_axis_at_298_K_Å": null, "rms_displacement_along_one_axis_at_0_K_Å": null, "rms_displacement_by_axis_at_298_K_Å": null}, "ground_state": {"method": "r²SCAN", "program": "dft", "energy_above_hull_meV_per_atom": 0, "magnetic_order": "none"}, "notes_on_the_results": {"notes": ["The optical frequencies at Γ are without the shift of the longitudinal modes, which takes none above the highest.", "The zone's boundary is listed only where a wave doubles the cell. The softest mode there has 90% of its kinetic energy on O, and moves the atoms mostly perpendicular to c. O moves furthest.", "The spectrum has no gap wider than 6 cm⁻¹.", "A mode at Γ or on the zone's boundary is too soft, beside the calculation's noise, to be sure of its frequency or that it's real, so the displacements are unsettled and may be far off, and the sums at 50 to 200 K are less sure than the rest."]}, "run_times": {"this_property": ["r²SCAN single point, 21 runs (16 atoms, 4×4×4 k-mesh): 14 to 38 s each on 4 vCPUs (AMD EPYC), summing to 9.4 min.", "r²SCAN single point, 58 runs (32 atoms, 32 k-points): 14 to 29 s each on 16 vCPUs (AMD EPYC), summing to 19 min.", "r²SCAN DFPT permittivity and Born charges with their ground state (16 atoms, 49 k-points, further k-points of its own for the field's response): 16 s on 16 vCPUs (AMD EPYC).", "phonopy, phonon spectrum and thermal properties from given force constants (16 atoms): 8 s on 4 vCPUs (AMD EPYC).", "phonopy, phonon density of states from given force constants (16 atoms): 5 s on 4 vCPUs (AMD EPYC).", "phonopy, phonon dispersion from given force constants (16 atoms): 2 s on 4 vCPUs (AMD EPYC).", "Together these used 5.8 vCPU-hours."]}}